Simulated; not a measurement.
{"property": "how strain changes a point defect's energies", "host": "β-Ga2O3", "formula": "Ga2O3", "defect": "Mg on a site of Ga paired with a vacancy of O", "symbol": "Mg_Ga–v_O", "method": "Plane-wave PAW DFT, in a supercell of 170 sites with one k-point away from Γ, Gaussian smearing of 0.01 eV and no symmetry, at 0 K and without vibrations, dispersion or spin–orbit coupling. Each charge starts from its own lowest site, structure and spin, which a search of many sites, rebonded shapes and random moves had found in r²SCAN and HSE06, without strain and with an older build. HSE06 relaxed the atoms to 0.005 eV/Å without strain, and to 0.01 at each strain of the series. DD-r²SCAN and r²SCAN each moved the atoms again, without strain. Each method has its own lattice and elastic constants, and its cutoff's middle is 510 eV in HSE06, 570 eV in DD-r²SCAN and 570 eV in r²SCAN. DD-r²SCAN is a dielectric-dependent global hybrid on r²SCAN, whose 26.5% of exact exchange is the inverse of r²SCAN's optical permittivity. G₀W₀ gives only the slope of the host's gap, on r²SCAN's orbitals and lattice and among 4×2×2 k-points, and warned that its gap or screening isn't converged. Each relaxed cell was searched for lower electronic states. A strained one starts from the unstrained structure and magnetic order, so another form may come lower under strain. Dipoles come from the stress less the perfect supercell's, averaged over the defect's own symmetry. Charged formation energies have Kumagai and Oba's correction, with r²SCAN's static permittivity and its slope in the strain. Their dipoles take the band edge's own slope, in place of the program's estimated offset.", "known_error": "Against measurements, and as a share of their mean size, HSE06 missed the volumes of 12 dopants in Si, Ge, GaAs and diamond by 20% on average, the pressure shifts of 16 levels in Si, Ge, GaAs and InP by 19%, and the traceless dipoles of 6 defects in Si and diamond by 26%, with every clear sign right. Most of those levels' shifts are largely the band's own. No other host was checked, and so no oxide or nitride.", "definitions": "Strain and stress are positive in tension. The conventional cell's a lies along x and its b in the plane of x and y, and tensors are listed as xx, yy, zz, yz, xz and xy. The elastic dipole is minus the formation energy's slope in the strain, with the atoms' chemical potentials fixed. The relaxation volume is that energy's slope in the pressure, where 1 Å³ is 6.24 meV/GPa. It's the crystal's change of volume at a fixed number of sites. An atom's listed neighbours are only its nearest, and may leave out bonds that are over about a tenth longer. So these volumes and the series leave out the new site that a vacancy's atom may take elsewhere, which its formation volume and enthalpy would include. A charged defect's values depend on where its electrons go, and have the Fermi level tied to the valence band's top unless they name the conduction band. Where a strain splits either edge, dipoles and slopes take its mean, while the series takes the highest valence state and the lowest conduction one. Under biaxial strain the crystal is a film on the named plane with a free face, and under uniaxial stress a bar along the named direction with free sides, both by linear elasticity. The values hold only for the printed form and its copies under the host's symmetry. Any form on an unlike site or along an unlike bond wasn't strained, though it can lie close in energy and have slopes of the other sign.", "notes": [], "host_crystal": {"space_group": "C2/m", "a_b_c_Å": {"HSE06": [12.279, 3.042, 5.808], "DD-r²SCAN": [12.163, 3.017, 5.77], "r²SCAN": [12.256, 3.04, 5.809]}, "β_in_HSE06_degrees": 103.8, "volume_per_atom_Å3": {"HSE06": 10.53, "DD-r²SCAN": 10.28, "r²SCAN": 10.51}, "bulk_modulus_GPa": {"HSE06": 181, "DD-r²SCAN": 197, "r²SCAN": 181}, "elastic_constants_in_HSE06_GPa": {"C11": 246, "C12": 127, "C13": 135, "C15": -19, "C22": 357, "C23": 81, "C25": 14, "C33": 358, "C35": 8, "C44": 52, "C46": 18, "C55": 76, "C66": 99}, "band_gap_eV": {"HSE06": 4.19, "DD-r²SCAN": 5.74, "r²SCAN": 3.02}, "gap_under_pressure_meV_per_GPa": {"HSE06": 46.3, "DD-r²SCAN": 44.7, "r²SCAN": 45.0, "G₀W₀": 53.8}, "dipole_to_add_per_unit_charge_for_the_conduction_band_in_HSE06_eV": [8.4, 7.8, 9.0, 0.0, -0.6, 0.0]}, "states": [{"charge": 1, "net_spin_μB": 0, "structure_in_HSE06": {"point_group_within_0.1_Å": "m", "in_words": "One Mg has 5 O at 1.92 to 2.13 Å, and lies 0.15 Å from a site of Ga, which in the perfect crystal has 6 neighbours at a mean 2.00 Å. One Ga lies between the sites, with 3 O at 1.79 to 1.80 Å and 1 O at 2.04 Å. A site of Ga, which in the perfect crystal has 4 neighbours at a mean 1.84 Å, is empty, with 3 O at 1.85 to 1.89 Å from its middle. A site of O, which in the perfect crystal has 4 neighbours at a mean 2.01 Å, is empty, with 1 Mg at 2.16 Å and 2 Ga at 2.33 Å from its middle. The host's other largest moves are O by 0.36 Å.", "nearest_atoms_Å": ["Ga -1.81 0.01 0.87", "Mg 2.41 0.00 -0.23", "O -0.59 0.01 2.18", "O -1.94 -1.54 -0.05", "O -1.94 1.55 -0.05", "O 4.31 0.01 0.06", "O 1.86 -1.56 0.88", "O 1.86 1.56 0.88", "O -3.85 0.01 0.92", "O 2.34 1.51 -1.73", "O 2.35 -1.51 -1.73", "Ga 0.60 1.69 -2.54", "Ga 0.61 -1.69 -2.55"]}, "Bader_charges_and_volumes_in_HSE06": "Mg +1.75 e and 5.1 Å³; Ga +1.95 e and 8.5 Å³; the perfect host's Ga +2.01 e and 7.7 Å³; the perfect host's O -1.34 e and 12.4 Å³", "elastic_dipole_eV": {"HSE06": [5.5, 9.1, 11.3, 0.0, -1.6, 0.0], "DD-r²SCAN": [5.7, 9.8, 11.6, 0.0, -1.5, 0.0], "r²SCAN": [4.7, 8.7, 10.9, 0.0, -1.5, 0.0]}, "relaxation_volume_Å3": {"HSE06": 7.1, "DD-r²SCAN": 6.8, "r²SCAN": 6.6}, "relaxation_volume_with_the_Fermi_level_at_the_conduction_band_Å3": {"HSE06": 14.6, "DD-r²SCAN": 14.0, "r²SCAN": 13.8}, "slopes_of_the_formation_energy": {"meV_per_%_of_biaxial_strain": {"(0 0 1)": {"HSE06": -75, "DD-r²SCAN": -79, "r²SCAN": -63}}, "meV_per_%_of_strain_under_uniaxial_stress": {"[1 0 0]": {"HSE06": 13, "DD-r²SCAN": 14, "r²SCAN": 20}}}}, {"charge": -1, "net_spin_μB": 0, "structure_in_HSE06": {"point_group_within_0.1_Å": "m", "in_words": "One Mg has 5 O at 1.98 to 2.11 Å, and lies on a site of Ga, which in the perfect crystal has 6 neighbours at a mean 2.00 Å. A site of O, which in the perfect crystal has 3 neighbours at a mean 1.87 Å, is empty, with 2 Ga at 1.59 Å and 1 Mg at 2.08 Å from its middle.", "nearest_atoms_Å": ["Mg 1.03 0.00 0.18", "Ga -1.96 -1.26 -0.46", "Ga -1.96 1.26 -0.46", "O 1.23 1.54 -1.04", "O 1.23 -1.55 -1.04", "O 2.89 0.00 0.90", "O 0.74 -1.55 1.58", "O 0.74 1.55 1.58"]}, "Bader_charges_and_volumes_in_HSE06": "Mg +1.74 e and 4.9 Å³", "elastic_dipole_eV": {"HSE06": [2.9, -6.9, 1.8, 0.0, 0.5, 0.0], "DD-r²SCAN": [2.5, -7.4, 1.8, 0.0, 0.4, 0.0], "r²SCAN": [2.7, -6.9, 1.4, 0.0, 0.6, 0.0]}, "relaxation_volume_Å3": {"HSE06": -0.2, "DD-r²SCAN": -0.4, "r²SCAN": -0.3}, "relaxation_volume_with_the_Fermi_level_at_the_conduction_band_Å3": {"HSE06": -7.6, "DD-r²SCAN": -7.6, "r²SCAN": -7.6}, "slopes_of_the_formation_energy": {"meV_per_%_of_biaxial_strain": {"(0 0 1)": {"HSE06": 50, "DD-r²SCAN": 59, "r²SCAN": 50}}, "meV_per_%_of_strain_under_uniaxial_stress": {"[1 0 0]": {"HSE06": -45, "DD-r²SCAN": -43, "r²SCAN": -44}}}}], "levels": [{"transition": "(+1/-1)", "notes": ["These charges' lowest forms are different centres, on unlike sites, along unlike axes or with their parts exchanged. So this level and its shifts hold only if the defect can move from one to the other."], "above_the_valence_band_eV": {"HSE06": 3.03, "DD-r²SCAN": 3.68, "r²SCAN": 2.06}, "growth_of_its_distance_from_the_valence_band_meV_per_GPa": {"HSE06": -23, "DD-r²SCAN": -23, "r²SCAN": -22}, "growth_of_its_distance_from_the_conduction_band_meV_per_GPa": {"HSE06": 69, "DD-r²SCAN": 67, "r²SCAN": 67}}], "agreement_of_the_methods": "Each of the defect's volumes and slopes has 3 methods. Of the 9 that aren't close to zero, they agree on every sign, and their range is a median 6% of the largest size. They agree on the order of the charges' volumes.", "series_in_HSE06": {"hydrostatic_pressure": {"volume_change_%": [-1.5, 0.0, 1.5], "pressure_GPa": [2.8, 0.0, -2.63], "band_gap_eV": [4.316, 4.19, 4.065], "charge_+1": {"change_in_formation_energy_meV": [115, 0, -126], "the_same_at_the_conduction_band_meV": [241, 0, -252], "mean_distance_from_Mg_to_its_5_nearest_O_Å": [2.023, 2.035, 2.047], "mean_distance_from_an_empty_site_of_O_to_its_neighbours_less_any_that_has_left_its_site_Å": [2.253, 2.273, 2.292]}, "charge_-1": {"change_in_formation_energy_meV": [-9, 0, -3], "mean_distance_from_Mg_to_its_5_nearest_O_Å": [2.026, 2.035, 2.045], "mean_distance_from_an_empty_site_of_O_to_its_neighbours_Å": [1.736, 1.756, 1.777]}, "(+1/-1)_between_different_centres_above_the_valence_band_eV": [2.963, 3.025, 3.087]}, "biaxial_strain_on_(0 0 1)": {"strain_%": [-2.0, -1.0, 0.0, 1.0, 2.0], "stress_GPa": [-7.17, -3.62, 0.0, 3.62, 7.17], "volume_change_per_unit_strain": 1.39, "band_gap_eV": [4.386, 4.293, 4.19, 4.038, 3.861], "rise_of_the_valence_top_beyond_its_mean_slope_meV": [-2, -1, 0, 41, 98], "charge_+1": {"change_in_formation_energy_meV": [91, 60, 0, -46, -104], "the_same_at_the_conduction_band_meV": [287, 163, 0, -198, -433], "mean_distance_from_Mg_to_its_5_nearest_O_Å": [2.012, 2.023, 2.035, 2.047, 2.06], "mean_distance_from_an_empty_site_of_O_to_its_neighbours_less_any_that_has_left_its_site_Å": [2.233, 2.253, 2.273, 2.292, 2.311]}, "charge_-1": {"change_in_formation_energy_meV": [-126, -57, 0, 1, -35], "mean_distance_from_Mg_to_its_5_nearest_O_Å": [2.017, 2.026, 2.035, 2.046, 2.057], "mean_distance_from_an_empty_site_of_O_to_its_neighbours_Å": [1.714, 1.734, 1.756, 1.78, 1.805]}, "(+1/-1)_between_different_centres_above_the_valence_band_eV": [2.917, 2.967, 3.025, 3.049, 3.06]}, "uniaxial_stress_along_[1 0 0]": {"strain_%": [-1.0, 0.0, 1.0], "stress_GPa": [-1.6, 0.0, 1.59], "volume_change_per_unit_strain": 0.39, "band_gap_eV": [4.221, 4.19, 4.157], "charge_+1": {"change_in_formation_energy_meV": [-17, 0, 12], "the_same_at_the_conduction_band_meV": [14, 0, -21], "mean_distance_from_Mg_to_its_5_nearest_O_Å": [2.035, 2.035, 2.035], "mean_distance_from_an_empty_site_of_O_to_its_neighbours_less_any_that_has_left_its_site_Å": [2.268, 2.273, 2.278]}, "charge_-1": {"change_in_formation_energy_meV": [44, 0, -50], "mean_distance_from_Mg_to_its_5_nearest_O_Å": [2.037, 2.035, 2.034], "mean_distance_from_an_empty_site_of_O_to_its_neighbours_Å": [1.741, 1.756, 1.772]}, "(+1/-1)_between_different_centres_above_the_valence_band_eV": [3.056, 3.025, 2.994]}}, "run_times": ["HSE06 relaxation and search for lower states of the perfect supercell, in the DFT code (170 atoms): 29 s on one H200.", "HSE06 relaxation and search for lower states, in the DFT code, 2 runs (169 atoms): 28 to 33 s each on one H200.", "HSE06 relaxations and searches for lower states under strain of the perfect supercell, in the DFT code, 2 runs (170 atoms): 53 to 57 s each on one H200.", "HSE06 relaxations and searches for lower states under strain of the perfect supercell, in the DFT code (170 atoms): 91 s on one H100.", "HSE06 relaxations and searches for lower states under strain, in the DFT code, 2 runs (169 atoms): 179 to 183 s each on one H200.", "DD-r²SCAN relaxation and search for lower states of the perfect supercell, in the DFT code (170 atoms): 42 s on one H200.", "DD-r²SCAN relaxation and search for lower states, in the DFT code, 2 runs (169 atoms): 39 to 45 s each on one H200.", "r²SCAN relaxation and search for lower states of the perfect supercell, in the DFT code (170 atoms): 139 s on 8 vCPUs (AMD EPYC).", "r²SCAN relaxation and search for lower states, in the DFT code, 2 runs (169 atoms): 203 to 214 s each on 8 vCPUs (Intel Xeon)."]}